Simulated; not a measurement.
{"reaction": "MoOF4 + Si(OH)(OSiH3)3 → MoO(OH)F3 + SiF(OSiH3)3", "site": "Si(OH)(OSiH3)3 stands for a lone silanol. The surface is silica.", "what": "Exchange. It breaks Mo–F and Si–O, and makes Mo–O and Si–F.", "about": "In area-selective deposition, unwanted growth often starts at a few sites or flaws of the surface that should stay bare. This is one first reaction at such a site, of a precursor, a fragment of one, an inhibitor, a co-reactant or a by-product. The second reactant is a small molecule that stands for one site of a surface, and its other groups only cap the bonds that would go on into the solid. It's free in the gas, so it lacks the solid's stiffness, crowding and neighbouring sites, and a cap that bends round and binds can set a value or a trend. Each molecule is taken as a monomer, though some dimerise, as many of Al's do. The entropies and rates are those of two free molecules, so they don't give a chance of sticking to a surface. The reaction was listed by rule, so the same pair may react faster in another way, and its molecules may never have been made. A complex may be held by a cap, and needn't be the lowest. Formulas show which atoms were joined at the start, and no multiple bonds.", "method": {"program": "PySCF 2.15.1, in Gaussian basis sets with density fitting. Elements beyond Kr have scalar-relativistic core potentials, and lighter ones no relativity.", "search": "The learned potential OrbMol-v2 searched each molecule's shapes, conformers and spins. It sought the path from random guesses with the bonds half made, and by drawing the free molecules together, and followed each saddle down on both sides. Isomers of one complex are taken to interconvert freely.", "structures": "The lowest few forms of each molecule and the lowest path's saddles were relaxed in ωB97X-D3(BJ), in def2-TZVP with def2-SVP on C and H. So were that path's intermediates, and the reactants' complex and the deepest one where the potential binds them by over 34 kJ/mol, in one whole spin. That functional also gave the harmonic vibrations (by finite differences), the dipoles, the Mayer bond orders and the Hirshfeld charges, whose free atoms are spherical, spin-restricted Hartree–Fock ones.", "energies": "Single points on those structures in def2-TZVPD, with no counterpoise correction. ωB97M-V is the main method, and each molecule has the spin that is lowest in it. Open shells are unrestricted, and so is a singlet saddle, pair's complex or molecule with a partly filled d shell, where ωB97X-D3(BJ) finds that lower. Those states were tested for stability only in that functional, from which the others start. The d⁰ molecules of Cr, Ru and Os were tested too, unless a doubt says otherwise, but are taken as open shells only where all four functionals prefer that by 8 kJ/mol or more, since exact exchange favours it. Other singlet molecules are restricted and untested. r²SCAN has no exact exchange, and usually puts barriers too low. Spin–orbit coupling is left out, but for the levels of free O, OH and halogen atoms, which are from separate first-order PBE0 runs in our DFT code.", "CCSD(T)": "On restricted Hartree–Fock orbitals with a frozen core, in def2-TZVPP, plus MP2's change on going to def2-QZVPP. It isn't extrapolated to a complete basis. Transition metals' outer s and p shells, and the d shells of Ga to Br and In to I, are correlated in these valence bases with no counterpoise correction, which overbinds their saddles and complexes (by up to 26 kJ/mol, or 39%, in a few tests in MP2).", "thermal_terms": "Ideal gases at 1 bar, of rigid rotors with unscaled harmonic vibrations, each in one conformer. The entropy of modes under about 100 cm⁻¹ is damped by Grimme's formula. All the methods share these terms.", "rates": "Transition-state theory from the free reactants over each saddle, with Eckart's tunnelling. That is in series with their meeting, as hard spheres 5 Å across, and with the products' parting, by detailed balance with such a meeting (or for a single product, with its falling apart at kT/h). They're forward rates, in the limit of high pressure, with any complex in a steady state. An error of 10 kJ/mol changes one eightfold at 300 °C. The shared entropies' error can be tenfold too, and isn't in the spread."}, "known_errors": ["Against measurements on small molecules, ωB97M-V missed three of our five marks. Its reaction enthalpies are off by 7 kJ/mol on average (8%) in 27 cases with no transition metal, which passed, and by 20 (24%) in 14 with one, which missed. Its 16 rates of abstraction are off threefold on average, which passed. Its 12 other rates are off twentyfold, and their changes between like cases by 106%, which missed. The worst are its only two of transition metals: Ti(NMe2)4 with NH3 is ten million times too slow, for no known reason, and Fe(CO)4 with H2, which changes spin, 20,000 times too fast. Its 20 activation energies are off by 7 kJ/mol (42%), which missed. In that order CCSD(T), which lacks that Ti case, is off by 6%, 16%, elevenfold, eightfold and 21%. Four more cases have no calculated rate. Nearly all the rates are of silanes and germanes, and none is of Mo, W, Ru, Rh or Ir, nor of an exchange between centres, a silylation, an addition to an oxo or a transfer of O.", "In 47 random cases with a rate, most of them small, a separate search from other random starts gave one over ten times higher in 1 (2%), by 300,000 times, and over ten times lower in 2.", "DFT refines only the potential's lowest saddle for a stage, unless that fails. ", "No site's model was checked against a measurement on a surface. So a small difference between two sites may be chance."], "molecules": {"MoOF4": {"spin": "singlet", "reacting_bonds": ["Mo–F 1.84 Å, order 0.90"], "charges_e": ["Mo +1.13"], "dipole_D": 0.24, "symmetry_number": 4}, "Si(OH)(OSiH3)3": {"spin": "singlet", "reacting_bonds": ["Si–O 1.63 Å, order 1.34"], "charges_e": ["Si +0.61"], "dipole_D": 0.85, "symmetry_number": 1}, "MoO(OH)F3": {"spin": "singlet", "reacting_bonds": ["Mo–O 1.85 Å, order 1.08"], "charges_e": ["Mo +1.10"], "dipole_D": 2.79, "symmetry_number": 1}, "SiF(OSiH3)3": {"spin": "singlet", "reacting_bonds": ["Si–F 1.58 Å, order 1.22"], "charges_e": ["Si +0.63"], "dipole_D": 2.32, "symmetry_number": 3}}, "reaction_enthalpy_at_298_K_kJ_mol": {"ωB97M-V": -16.4, "PW6B95-D3(BJ)": -21.7, "PBE0-D3(BJ)": -18.7, "r²SCAN-D4": -15.7, "CCSD(T)": -20.4, "range": "6.0 kJ/mol, 32% of their mean size", "signs": "agree"}, "of_which_zero_point_kJ_mol": -0.8, "reaction_entropy_at_298_K_J_mol_K": -1.8, "ωB97M-V_reaction_free_energy_at_1_bar_kJ_mol": {"100 °C": -15.8, "200 °C": -15.9, "300 °C": -16.0, "400 °C": -16.2}, "paths": [{"whole_spin": "singlet", "tries": 224, "path": "The lowest found. A lower one may exist.", "stages": [{"saddle_between": "the reactants' complex and the products' complex, by descents on the potential, whose saddle is like this one", "imaginary_mode_cm-1": "67i", "enthalpy_over_the_free_reactants_at_298_K_kJ_mol": {"ωB97M-V": 6.1, "PW6B95-D3(BJ)": 2.7, "PBE0-D3(BJ)": 13.7, "r²SCAN-D4": 9.6, "range": "11.0 kJ/mol, 137% of their mean size", "signs": "agree"}, "of_which_zero_point_kJ_mol": 6.8, "entropy_at_298_K_J_mol_K": -223.1, "parting": ["Mo–F 2.21 Å, order 0.27", "Si–O 1.89 Å, order 0.62"], "forming": ["Mo–O 1.99 Å, order 0.60", "Si–F 1.78 Å, order 0.64"], "charge_on_the_first_reactants_atoms_e": 0.06, "structure_Å": "Mo 0.00 0.00 0.00; F 2.11 0.59 -0.29; F -0.16 0.99 -1.54; F -0.41 1.50 0.96; F 0.74 -0.72 1.52; O -1.38 -0.87 -0.07; O 1.12 -1.27 -1.04; H 0.97 -2.20 -1.28; Si 2.86 -0.62 -1.36; O 3.23 -2.22 -1.53; Si 4.73 -2.92 -1.53; H 5.63 -2.25 -2.49; H 4.53 -4.33 -1.95; H 5.33 -2.90 -0.17; O 4.34 -0.16 -0.78; Si 5.03 1.23 -0.25; H 6.50 1.06 -0.32; H 4.63 1.51 1.15; H 4.62 2.37 -1.11; O 2.58 0.05 -2.80; Si 2.47 1.50 -3.54; H 1.38 1.43 -4.55; H 3.75 1.81 -4.22; H 2.17 2.57 -2.56"}], "lowest_complexes_found": [{"what": "the reactants' complex", "enthalpy_over_the_free_reactants_at_298_K_kJ_mol": {"ωB97M-V": -76.5, "PW6B95-D3(BJ)": -77.9, "PBE0-D3(BJ)": -69.5, "r²SCAN-D4": -72.7, "range": "8.4 kJ/mol, 11% of their mean size", "signs": "agree"}, "entropy_at_298_K_J_mol_K": -181.5, "parting": ["Mo–F 1.86 Å, order 0.85", "Si–O 1.67 Å, order 1.03"], "forming": ["Mo–O 2.36 Å, order 0.24", "Si–F 3.03 Å, order 0.00"], "charge_on_the_first_reactants_atoms_e": -0.07}]}], "rates": {"°C": [100, 200, 300, 400], "log10_rate_constant_cm3_per_molecule_and_s": {"ωB97M-V": [-18.9, -18.5, -18.1, -17.9], "PW6B95-D3(BJ)": [-18.4, -18.1, -17.8, -17.6], "PBE0-D3(BJ)": [-20.0, -19.3, -18.8, -18.5], "r²SCAN-D4": [-19.4, -18.8, -18.5, -18.2], "range": [1.6, 1.2, 1.0, 0.9]}, "ωB97M-V_log10_chance_per_collision": [-9.2, -8.9, -8.6, -8.4], "ωB97M-V_limited_at_300_°C_by": "a saddle", "ωB97M-V_tunnelling_factor_at_the_highest_saddle": [1.0, 1.0, 1.0, 1.0]}, "run_times": ["search over shapes, conformers and spins, with the learned potential OrbMol-v2, 4 runs (6 to 18 atoms): 22 to 70 s each on 4 vCPUs (AMD EPYC, Intel Xeon).", "ωB97X-D3(BJ) relaxations and vibrations, and single points in four functionals, in PySCF, 2 runs (6 to 7 atoms): 175 to 262 s each on 8 vCPUs (AMD EPYC).", "ωB97X-D3(BJ) relaxations and vibrations, and single points in four functionals, in PySCF, 2 runs (17 to 18 atoms): 841 to 857 s each on 16 vCPUs (AMD EPYC).", "search for a reaction's path, with the learned potential OrbMol-v2, 2 runs (24 atoms): 1,588 to 1,600 s each on 16 vCPUs (AMD EPYC).", "ωB97X-D3(BJ) saddle search and vibrations, and single points in four functionals, in PySCF (24 atoms): 3,985 s on 32 vCPUs (AMD EPYC).", "ωB97X-D3(BJ) relaxation of a complex, its vibrations, and single points in four functionals, in PySCF (24 atoms): 6,565 s on 32 vCPUs (AMD EPYC).", "CCSD(T) in a triple-zeta basis, and MP2 in that and a quadruple-zeta one, in PySCF, 2 runs (6 to 7 atoms): 421 to 485 s each on 8 vCPUs (AMD EPYC).", "CCSD(T) in a triple-zeta basis, and MP2 in that and a quadruple-zeta one, in PySCF, 2 runs (17 to 18 atoms): 2,596 to 2,773 s each on 32 vCPUs (AMD EPYC, Intel Xeon)."]}